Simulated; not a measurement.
{"material": "P6₃/mmc MnAs(10-10) on Pbam Ca₂SnO₄(101)", "family": "metals on semiconductors and insulators", "design": {"substrate": "Ca2SnO4", "film": "MnAs", "fit": 1}, "method": "One abrupt interface between two stoichiometric slabs in vacuum, at 0 K, with the film strained to the substrate. Indices are on the axes of each space group's standard setting. Each crystal was relaxed beforehand in r²SCAN+rVV10 in VASP. The learned potential PET-MAD ranked its faces and endings, and with D3 chose the arrangement, and but for magnetic metals and some other magnets set the film's thinning and inner displacements and each slab's far face, which DFT holds as they are. r²SCAN+rVV10 in our DFT code (PAW, 480 eV, dipole correction) relaxed up to 6 Å on each side of the interface, and the same atoms of each slab alone, for up to three pairs of endings. The values are those of the pair with the highest work of separation less the cost of its two cuts, which is the potential's less what the bare slabs gain in DFT. Band edges are those of the unstrained bulk crystals in HSE06, plus any spin–orbit shift from r²SCAN in VASP, lined up by the atoms' potentials in each slab's middle, and followed to the interface along any field there.", "check_against_measurements": {"summary": "The barriers were compared with published measurements on 249 pairs, whatever face was measured and with a pair's two barriers related by its measured gap, and were 0.45 eV off for electrons and 0.53 for holes (root mean square), with the largest misses on wide gaps. Their differences between two substrates under one metal beat predicting none, though for electrons only narrowly without the gaps of over 5 eV, but those between two metals on one substrate didn't: they were 0.44 eV off against 0.38, though 70% of those measured at 0.2 eV or more had the right sign. The works were compared with those of 62 pairs, mostly from liquid drops on ceramics or glass and then raised by 28% (the median by which the solid metals' calculated surface energies exceed their liquids' measured surface tensions), and were 0.76 J/m² too high on average, most of all on nitrides, SiC and diamond, and their differences were worse than predicting none (1.04 against 0.54 J/m²). The dipole is unchecked. Where two metals' barriers were calculated to differ by 0.65 eV or more, the measured difference was typically a third of that, so a ranking of metals is the calculation's, and may not hold in real contacts. The 25 electron barriers that were calculated at 0.6 eV or less, with 1.5 eV or more for holes, were 0.5 eV too low on average. About a fifth of the library was added after this comparison: most of its magnets, ordered alloys and semimetals, every crystal of over 24 atoms, and those with Pr, Nd or a noble gas. Eleven electron barriers with those metals, seven of them Cr's, were then 0.77 eV off, or 0.43 without Cr on BN, which was 2.2 eV too low. Three more were stopped unfinished.", "properties": {"electron barrier": {"bar": "missed, with an error in a change of substrate of 0.63 eV, against a bar of 0.40 and 1.31 for predicting no change", "least_change_taken_as_resolved": "0.65 eV"}, "hole barrier": {"bar": "missed, with an error in a change of substrate of 0.80 eV, against a bar of 0.40 and 1.71 for predicting no change", "least_change_taken_as_resolved": "0.8 eV"}}, "failed": {"a barrier's change between two metals on one substrate": "an error of 0.44 eV, against a bar of 0.40 and 0.38 for predicting no change", "work of separation": "an error in a change of 1.04 J/m², against a bar of 0.45 and 0.54 for predicting no change"}}, "known_limit": "Against measurements of liquid metals on crystals with a gap, this method's works of separation did worse than predicting no change. They are those of ideal, clean faces, and can be many times the measured ones, above all on diamond, SiC and nitrides.", "warnings": ["r²SCAN often makes a magnetic metal's moments too large, as it may MnAs's.", "Nothing tests how far the two crystals would react in time, or whether this interface could be grown. Other faces, endings or oxygen contents can give very different values."], "caution": "Some of these results are doubtful; see the notes after them.", "substrate": {"formula": "Ca2SnO4", "space_group": "Pbam", "lattice_lengths_A": [5.748, 9.68, 3.268], "face": "(101)", "cells_in_the_ending": 1, "outer_planes_before_relaxing": "O, CaO at 0.5 Å, CaSn at 0.9 Å, O₂ at 1.3 Å (the cut goes through a plane of O₃, and leaves it partly filled, with O)", "on_the_relaxed_bare_face": "each element's outermost atom lies at a depth of 0.0 Å for O, 0.2 Å for Ca and 0.6 Å for Sn", "hse06_gap_eV": 4.47, "r2scan_rvv10_gap_without_spin_orbit_coupling_eV": 3.46, "spin_orbit_coupling_included": true, "bare_ionisation_energy_eV": 6.29, "bare_electron_affinity_eV": 1.82}, "film": {"formula": "MnAs", "space_group": "P6_3/mmc", "lattice_lengths_A": [3.736, 3.736, 5.686], "face": "(10-10)", "cells_in_the_ending": 1, "outer_planes_before_relaxing": "As, Mn₂ at 1.1 Å, As at 2.2 Å", "on_the_relaxed_bare_face": "each element's outermost atom lies at a depth of 0.0 Å for As and 1.0 Å for Mn", "note": "The lattice lengths are the unstrained crystal's, and the bare levels the strained film's.", "bare_work_function_eV": 4.93}, "fit": "3 cells of MnAs(10-10) on 1 of Ca₂SnO₄(101), with [1-21-3] along [10-1], in 64.0 Å² and 139 atoms; the film is strained by +4.9% and −4.2% in the plane and −0.4% along its normal", "values": {"electron_barrier_eV": 1.3, "hole_barrier_eV": 3.18, "work_of_separation_J_per_m2": 0.82, "shortest_distance_across_A": 1.87, "interface_dipole_eV": 1.82}, "standard_errors": {}, "definitions": {"electron_barrier_eV": "The substrate's conduction edge less the Fermi level.", "hole_barrier_eV": "The Fermi level less the substrate's valence edge.", "work_of_separation_J_per_m2": "The energy to part the interface into two relaxed slabs, with the film still strained.", "shortest_distance_across_A": "The shortest distance between an atom of the substrate and one of the film.", "interface_dipole_eV": "How far joining raises the film's levels against the substrate's, from where a common vacuum level puts them."}, "search": ["the learned potential PET-MAD, with D3's dispersion, relaxed 32 placings, and has a work of separation of 1.73 J/m² for this one", "Ca₂SnO₄ ends, before relaxing and in one cell of its face, in O, CaO at 0.5 Å, CaSn at 0.9 Å, O₂ at 1.3 Å (the cut goes through a plane of O₃, and leaves it partly filled, with O)", "MnAs ends, before relaxing and in one cell of its face, in As, Mn₂ at 1.1 Å, As at 2.2 Å", "the potential has no spin, and was given V in place of Mn", "in the search, magnetic MnAs kept its bulk's structure throughout"], "other_endings": [], "bonding": "shortest distance across 1.87 Å (Mn–O, the film's atom first); contacts within 1.17 times their covalent radii and 0.7 Å of both atoms' shortest: Mn–O 6.2 per nm² at 1.87–1.90 Å, As–Ca 3.1 per nm² at 2.91–3.01 Å, As–Sn 1.6 per nm² at 2.98 Å", "magnetism": ["bulk MnAs is ferromagnetic, with 3.8 µB on Mn and 3.6 µB for each formula unit, which came lowest from 6 collinear starts in VASP's r²SCAN before it was relaxed, by 61 meV for each magnetic atom; longer and non-collinear orders weren't tried, and the real crystal's may differ", "in our DFT code's spheres, which differ from VASP's, its magnetic atoms nearest the interface have 3.1 to 3.8 µB on Mn, against 3.8 µB on Mn at the bare face; inside the slab they have 3.6 µB on Mn", "with spins started as in the bulk, the joined cell has 86.6 µB, and its parts 88.2"], "moments_of_the_structures_atoms_bohr_magnetons": [0.0, -0.0, -0.0, -0.0, 0.0, -0.0, -0.0, -0.0, -0.0, 0.0, -0.0, 0.0, -0.0, 0.0, -0.0, -0.0, -0.0, 0.0, 0.0, 0.0, 0.0, -0.0, 0.0, -0.0, -0.0, -0.0, 0.0, -0.0, 0.0, -0.0, 0.0, -0.0, -0.0, 0.0, -0.0, -0.0, -0.0, 0.0, 0.0, 0.0, -0.0, -0.0, -0.0, -0.0, 0.0, -0.0, 0.0, -0.0, -0.0, -0.0, -0.0, 0.0, 0.0, -0.0, -0.0, -0.0, -0.0, -0.0, -0.0, -0.0, 0.0, -0.0, -0.0, -0.0, -0.0, 0.0, 0.0, 0.0, -0.0, -0.0, -0.0, -0.0, -0.0, -0.0, -0.0, -0.0, -0.0, -0.05, 0.0, -0.0, 0.0, 0.0, -0.0, -0.02, 0.0, -0.02, 0.0, -0.03, 0.0, 0.06, 0.07, -0.28, 3.83, 3.83, -0.17, -0.18, 3.61, 3.61, -0.16, -0.17, 3.63, 3.67, -0.19, -0.18, 3.22, 3.17, -0.21, -0.28, 3.83, 3.83, -0.17, -0.18, 3.63, 3.62, -0.17, -0.17, 3.67, 3.63, -0.18, -0.17, 3.75, 3.71, -0.2, -0.28, 3.83, 3.83, -0.17, -0.18, 3.61, 3.61, -0.16, -0.17, 3.58, 3.6, -0.17, -0.19, 3.07, 3.11, -0.16], "structure": {"cell_A": [[6.612, 0.0, 0.0], [0.0, 9.68, 0.0], [0.0, 0.0, 44.8]], "symbols": "O O Ca Sn Ca O O O O Ca Sn Ca O O O O Ca Sn Ca O O O O Ca Sn Ca O O O O Ca Sn Ca O O O O Ca Sn Ca O O O O Ca Sn Ca O O O O Ca Sn Ca O O O O Ca Sn Ca O O O O Ca Sn Ca O O O O Ca Sn Ca O O O O Ca Sn Ca O O O O Ca Sn Ca O O As Mn Mn As As Mn Mn As As Mn Mn As As Mn Mn As As Mn Mn As As Mn Mn As As Mn Mn As As Mn Mn As As Mn Mn As As Mn Mn As As Mn Mn As As Mn Mn As", "substrate_atoms": 91, "positions_from_the_learned_potential_A": [[1.82, 4.42, 6.67], [5.6, 3.1, 6.67], [2.65, 6.39, 6.89], [6.51, 4.74, 7.22], [3.4, 2.91, 7.12], [0.43, 6.71, 7.33], [4.24, 0.36, 7.83], [4.54, 5.5, 7.82], [1.66, 1.76, 8.11], [5.3, 7.93, 8.23], [2.44, 0.05, 8.68], [6.0, 1.69, 8.47], [2.93, 7.76, 8.73], [0.11, 4.41, 9.26], [0.43, 9.14, 9.26], [4.08, 3.01, 9.42], [1.09, 6.63, 9.69], [4.74, 4.87, 9.86], [1.83, 3.11, 10.05], [5.44, 6.75, 10.26], [2.65, 0.42, 10.68], [2.83, 5.35, 10.65], [0.0, 1.85, 10.86], [3.62, 7.9, 11.11], [0.64, 9.67, 11.31], [4.36, 1.8, 11.45], [1.34, 7.8, 11.69], [5.1, 4.36, 11.93], [5.33, 9.21, 12.06], [2.47, 2.97, 12.32], [6.11, 6.6, 12.5], [3.15, 4.84, 12.7], [0.2, 3.08, 12.9], [3.84, 6.71, 13.09], [0.98, 0.48, 13.35], [1.21, 5.32, 13.48], [4.97, 1.87, 13.74], [2.0, 7.92, 13.93], [5.65, 0.0, 14.12], [2.7, 1.76, 14.32], [6.34, 7.81, 14.51], [3.48, 4.36, 14.77], [3.71, 9.21, 14.9], [0.86, 2.97, 15.16], [4.5, 6.6, 15.35], [1.54, 4.84, 15.54], [5.2, 3.08, 15.74], [2.22, 6.71, 15.93], [5.98, 0.48, 16.19], [6.21, 5.32, 16.32], [3.35, 1.87, 16.58], [0.38, 7.92, 16.77], [4.04, 0.0, 16.97], [1.08, 1.76, 17.16], [4.72, 7.81, 17.35], [1.87, 4.36, 17.61], [2.1, 9.21, 17.74], [5.85, 2.97, 18.0], [2.88, 6.6, 18.19], [6.54, 4.84, 18.39], [3.58, 3.08, 18.58], [0.61, 6.71, 18.77], [4.36, 0.48, 19.03], [4.61, 5.29, 19.16], [1.75, 1.9, 19.44], [5.35, 7.92, 19.59], [2.44, 0.03, 19.77], [6.08, 1.81, 20.0], [3.05, 7.83, 20.19], [0.27, 4.32, 20.44], [0.42, 9.29, 20.43], [4.31, 2.91, 20.92], [1.24, 6.48, 21.0], [4.96, 4.83, 21.22], [2.01, 3.07, 21.5], [5.57, 6.75, 21.59], [2.68, 0.44, 21.88], [3.01, 5.3, 21.87], [0.24, 1.8, 22.65], [3.63, 7.98, 22.41], [0.66, 9.52, 22.43], [4.5, 1.65, 23.04], [1.41, 7.75, 22.97], [5.41, 4.56, 23.25], [5.44, 9.11, 23.22], [2.84, 3.05, 23.62], [6.13, 6.86, 23.91], [3.45, 4.94, 24.0], [1.11, 2.46, 24.76], [4.57, 7.24, 26.1], [2.25, 3.95, 26.11], [4.5, 7.22, 38.13], [4.5, 9.64, 37.06], [0.09, 8.02, 37.06], [2.3, 8.83, 35.98], [5.6, 8.83, 34.91], [3.4, 8.02, 33.84], [5.6, 6.41, 33.84], [1.2, 7.22, 32.76], [4.5, 7.22, 31.69], [4.5, 9.64, 30.61], [0.09, 8.02, 30.61], [2.3, 8.83, 29.54], [5.6, 8.83, 28.46], [3.4, 8.02, 27.39], [5.6, 6.41, 27.39], [1.2, 7.22, 26.31], [0.09, 0.76, 38.13], [0.09, 3.18, 37.06], [2.3, 1.57, 37.06], [4.5, 2.38, 35.98], [1.2, 2.38, 34.91], [5.6, 1.57, 33.84], [1.2, 9.64, 33.84], [3.4, 0.76, 32.76], [0.09, 0.76, 31.69], [0.09, 3.18, 30.61], [2.3, 1.57, 30.61], [4.5, 2.38, 29.54], [1.2, 2.38, 28.46], [5.6, 1.57, 27.39], [1.2, 9.64, 27.39], [3.4, 0.76, 26.31], [2.3, 3.99, 38.13], [2.3, 6.41, 37.06], [4.5, 4.8, 37.06], [0.09, 5.6, 35.98], [3.4, 5.6, 34.91], [1.2, 4.8, 33.84], [3.4, 3.18, 33.84], [5.6, 3.99, 32.76], [2.3, 3.99, 31.69], [2.3, 6.41, 30.61], [4.5, 4.8, 30.61], [0.09, 5.6, 29.54], [3.4, 5.6, 28.46], [1.2, 4.8, 27.39], [3.4, 3.18, 27.39], [5.6, 3.99, 26.31]], "relaxed_positions_A": [[1.82, 4.42, 6.67], [5.6, 3.1, 6.67], [2.65, 6.39, 6.89], [6.51, 4.74, 7.22], [3.4, 2.91, 7.12], [0.43, 6.71, 7.33], [4.24, 0.36, 7.83], [4.54, 5.5, 7.82], [1.66, 1.76, 8.11], [5.3, 7.93, 8.23], [2.44, 0.05, 8.68], [6.0, 1.69, 8.47], [2.93, 7.76, 8.73], [0.11, 4.41, 9.26], [0.43, 9.14, 9.26], [4.08, 3.01, 9.42], [1.09, 6.63, 9.69], [4.74, 4.87, 9.86], [1.83, 3.11, 10.05], [5.44, 6.75, 10.26], [2.65, 0.42, 10.68], [2.83, 5.35, 10.65], [0.0, 1.85, 10.86], [3.62, 7.9, 11.11], [0.64, 9.67, 11.31], [4.36, 1.8, 11.45], [1.34, 7.8, 11.69], [5.1, 4.36, 11.93], [5.33, 9.21, 12.06], [2.47, 2.97, 12.32], [6.11, 6.6, 12.5], [3.15, 4.84, 12.7], [0.2, 3.08, 12.9], [3.84, 6.71, 13.09], [0.98, 0.48, 13.35], [1.21, 5.32, 13.48], [4.97, 1.87, 13.74], [2.0, 7.92, 13.93], [5.65, 0.0, 14.12], [2.7, 1.76, 14.32], [6.34, 7.81, 14.51], [3.48, 4.36, 14.77], [3.71, 9.21, 14.9], [0.86, 2.97, 15.16], [4.5, 6.6, 15.35], [1.54, 4.84, 15.54], [5.2, 3.08, 15.74], [2.22, 6.71, 15.93], [5.98, 0.48, 16.19], [6.21, 5.32, 16.32], [3.35, 1.87, 16.58], [0.38, 7.92, 16.77], [4.04, 0.0, 16.97], [1.08, 1.76, 17.16], [4.72, 7.81, 17.35], [1.87, 4.36, 17.61], [2.1, 9.21, 17.74], [5.85, 2.97, 18.0], [2.88, 6.6, 18.19], [6.54, 4.84, 18.39], [3.58, 3.08, 18.58], [0.61, 6.71, 18.77], [4.36, 0.48, 19.03], [4.61, 5.3, 19.16], [1.75, 1.89, 19.41], [5.34, 7.9, 19.61], [2.43, 0.01, 19.76], [6.07, 1.8, 20.01], [3.06, 7.82, 20.2], [0.27, 4.35, 20.43], [0.43, 9.27, 20.41], [4.28, 2.94, 20.89], [1.24, 6.51, 21.03], [4.96, 4.84, 21.24], [2.01, 3.09, 21.42], [5.57, 6.74, 21.62], [2.65, 0.45, 21.84], [3.05, 5.36, 21.96], [0.14, 1.83, 22.43], [3.6, 7.92, 22.44], [0.65, 9.57, 22.41], [4.36, 1.59, 22.96], [1.39, 7.82, 22.97], [5.5, 4.46, 23.25], [5.42, 9.15, 23.16], [2.71, 3.02, 23.55], [6.1, 6.99, 23.93], [3.5, 4.79, 24.12], [0.59, 3.07, 24.33], [4.47, 7.16, 25.72], [1.85, 3.97, 25.98], [4.18, 7.14, 38.02], [4.18, 9.56, 36.95], [-0.23, 7.95, 36.95], [1.97, 8.76, 35.87], [5.28, 8.76, 34.8], [3.07, 7.95, 33.73], [5.28, 6.34, 33.73], [0.87, 7.14, 32.65], [4.18, 7.14, 31.58], [4.2, 9.58, 30.5], [-0.2, 7.98, 30.5], [2.08, 8.7, 29.44], [5.34, 8.8, 28.31], [3.29, 8.01, 26.94], [5.33, 6.37, 27.22], [1.03, 7.16, 26.4], [-0.23, 0.69, 38.02], [-0.23, 3.11, 36.95], [1.97, 1.5, 36.95], [4.18, 2.3, 35.87], [0.87, 2.3, 34.8], [5.28, 1.5, 33.73], [0.87, 9.56, 33.73], [3.07, 0.69, 32.65], [-0.23, 0.69, 31.58], [-0.25, 3.1, 30.5], [1.94, 1.46, 30.5], [4.09, 2.33, 29.47], [0.78, 2.24, 28.34], [5.15, 1.47, 27.33], [0.98, 9.53, 27.36], [3.02, 0.73, 26.09], [1.97, 3.92, 38.02], [1.97, 6.34, 36.95], [4.18, 4.72, 36.95], [-0.23, 5.53, 35.87], [3.07, 5.53, 34.8], [0.87, 4.72, 33.73], [3.07, 3.11, 33.73], [5.28, 3.92, 32.65], [1.97, 3.92, 31.58], [1.97, 6.33, 30.52], [4.17, 4.74, 30.53], [-0.26, 5.56, 29.46], [3.09, 5.59, 28.38], [0.87, 4.75, 27.36], [2.94, 3.1, 27.27], [5.16, 3.85, 26.4]], "largest_force_eV_per_A": 0.043}, "notes_on_the_results": {"warnings": ["Ca₂SnO₄'s bare levels, and so the dipole, are those of its partly filled plane, and may be far from a real surface's. So may the line-up, where the crystals hardly bond.", "The joined cell has rearranged, moving an atom of O in Ca₂SnO₄ by 1.8 Å, and another search could end elsewhere.", "The crystals have begun to react or mix, and the values include that. These atoms have lost at least half of their shortest bonds to their own crystal, and are bonded to the other: 1 O of Ca₂SnO₄ (from Sn to Mn)."]}, "run_times": ["structure search with the learned potential PET-MAD and D3 (139 atoms): 314 s on 16 vCPUs (AMD EPYC).", "r²SCAN+rVV10 potentials and edges of a bulk crystal in our DFT code (14 atoms): 17 s on 16 vCPUs (Intel Xeon).", "HSE06 band edges of a bulk crystal in our DFT code (14 atoms): 13 s on 16 vCPUs (AMD EPYC).", "r²SCAN+rVV10 relaxation of a slab in our DFT code, 5 runs (48 to 139 atoms): 156 to 3,767 s each on 16 vCPUs (Intel Xeon).", "r²SCAN+rVV10 single point of a slab in our DFT code (139 atoms): 732 s on 60 vCPUs (AMD EPYC).", "r²SCAN+rVV10 single point of a slab in our DFT code, 2 runs (48 to 91 atoms): 184 to 244 s each on 16 vCPUs (Intel Xeon)."]}